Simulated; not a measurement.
{"reaction": "Ir(EtCp) + Si2H6 → Ir(EtCp)(SiH3)2", "what": "Oxidative addition in the gas: the metal inserts into the Si–SiH3 bond of Si2H6.", "abbreviations": {"EtCp": "ethylcyclopentadienyl, C7H9"}, "about": "One reaction of two uncharged molecules in the gas. The first is a precursor for atomic layer or chemical vapour deposition, a fragment of one or the product of its earlier exchanges, and the other a co-reactant, etchant, by-product or radical that it may meet. Such reactions run where doses overlap, and are only analogues of those on a surface. The reaction was listed by rule, so the same pair may react faster in another way, and its molecules may never have been made. Each is taken as a monomer, though some, such as BH3 and many of Al's, dimerise. Formulas show which atoms are joined, and no multiple bonds.", "method": {"program": "PySCF 2.15.1, in Gaussian basis sets with density fitting. Elements beyond Kr have scalar-relativistic core potentials, and lighter ones no relativity.", "search": "The learned potential OrbMol-v2 searched each molecule's shapes, conformers and spins. It sought the path from random guesses with the bonds half made, and by drawing the free molecules together, and followed each saddle down on both sides. Isomers of one complex are taken to interconvert freely.", "structures": "The lowest few forms of each molecule and the lowest path's saddles were relaxed in ωB97X-D3(BJ), in def2-TZVP with def2-SVP on C and H. So were that path's intermediates, and the reactants' complex and the deepest one where the potential binds them by over 34 kJ/mol, in one whole spin. That functional also gave the harmonic vibrations (by finite differences), the dipoles, the Mayer bond orders and the Hirshfeld charges, whose free atoms are spherical, spin-restricted Hartree–Fock ones.", "energies": "Single points on those structures in def2-TZVPD, with no counterpoise correction. ωB97M-V is the main method, and each molecule has the spin that is lowest in it. Open shells are unrestricted, and so is a singlet saddle, pair's complex or molecule with a partly filled d shell, where ωB97X-D3(BJ) finds that lower. Those states were tested for stability only in that functional, from which the others start. The d⁰ molecules of Cr, Ru and Os were tested too, unless a doubt says otherwise, but are taken as open shells only where all four functionals prefer that by 8 kJ/mol or more, since exact exchange favours it. Other singlet molecules are restricted and untested. r²SCAN has no exact exchange, and usually puts barriers too low. Spin–orbit coupling is left out, but for the levels of free O, OH and halogen atoms, which are from separate first-order PBE0 runs in our DFT code.", "thermal_terms": "Ideal gases at 1 bar, of rigid rotors with unscaled harmonic vibrations, each in one conformer. The entropy of modes under about 100 cm⁻¹ is damped by Grimme's formula. All the methods share these terms."}, "known_errors": ["Against measurements on small molecules, ωB97M-V missed three of our five marks. Its reaction enthalpies are off by 7 kJ/mol on average (8%) in 27 cases with no transition metal, which passed, and by 20 (24%) in 14 with one, which missed. Its 16 rates of abstraction are off threefold on average, which passed. Its 12 other rates are off twentyfold, and their changes between like cases by 106%, which missed. The worst are its only two of transition metals: Ti(NMe2)4 with NH3 is ten million times too slow, for no known reason, and Fe(CO)4 with H2, which changes spin, 20,000 times too fast. Its 20 activation energies are off by 7 kJ/mol (42%), which missed. In that order CCSD(T), which lacks that Ti case, is off by 6%, 16%, elevenfold, eightfold and 21%. Four more cases have no calculated rate. Nearly all the rates are of silanes and germanes, and none is of Mo, W, Ru, Rh or Ir, nor of an exchange between centres, a silylation, an addition to an oxo or a transfer of O.", "In 47 random cases with a rate, most of them small, a separate search from other random starts gave one over ten times higher in 1 (2%), by 300,000 times, and over ten times lower in 2.", "DFT refines only the potential's lowest saddle for a stage, unless that fails. "], "molecules": {"Ir(EtCp)": {"spin": "triplet", "other_spins_over_it_kJ_mol": {"singlet": {"ωB97M-V": 31.9, "PW6B95-D3(BJ)": 19.2, "PBE0-D3(BJ)": 24.8, "r²SCAN-D4": 25.7}}, "charges_e": ["Ir +0.04"], "dipole_D": 0.47, "symmetry_number": 1}, "Si2H6": {"spin": "singlet", "reacting_bonds": ["Si–Si 2.33 Å, order 0.95"], "charges_e": ["Si +0.20"], "dipole_D": 0.0, "symmetry_number": 6}, "Ir(EtCp)(SiH3)2": {"spin": "singlet", "reacting_bonds": ["Ir–Si 2.35 Å, order 0.99"], "charges_e": ["Ir +0.07"], "dipole_D": 5.2, "symmetry_number": 1}}, "the_parted_bond_in_the_product": "Si–Si 3.17 Å, order 0.10", "reaction_enthalpy_at_298_K_kJ_mol": {"ωB97M-V": -356.4, "PW6B95-D3(BJ)": -354.3, "PBE0-D3(BJ)": -356.5, "r²SCAN-D4": -356.7, "range": "2.4 kJ/mol, 1% of their mean size", "signs": "agree"}, "of_which_zero_point_kJ_mol": 8.9, "reaction_entropy_at_298_K_J_mol_K": -182.1, "ωB97M-V_reaction_free_energy_at_1_bar_kJ_mol": {"100 °C": -287.7, "200 °C": -268.5, "300 °C": -249.2, "400 °C": -230.1}, "paths": [{"whole_spin": "singlet", "tries": 276, "path": "None was found, which doesn't show that the reaction is slow."}, {"whole_spin": "triplet", "tries": 312, "path": "None was found, which doesn't show that the reaction is slow."}], "doubts": ["An open 5d shell has strong spin–orbit coupling, which is left out, and can move these energies by tens of kJ/mol."], "run_times": ["search over shapes, conformers and spins, with the learned potential OrbMol-v2, 2 runs (8 to 17 atoms): 16 to 143 s each on 4 vCPUs (AMD EPYC, Intel Xeon).", "ωB97X-D3(BJ) relaxations and vibrations, and single points in four functionals, in PySCF, 2 runs (17 to 25 atoms): 2,548 to 4,635 s each on 16 vCPUs (AMD EPYC).", "ωB97X-D3(BJ) relaxations and vibrations, and single points in four functionals, in PySCF (8 atoms): 60 s on 4 vCPUs (AMD EPYC).", "search over shapes, conformers and spins, with the learned potential OrbMol-v2 (25 atoms): 162 s on 16 vCPUs (AMD EPYC).", "search for a reaction's path, with the learned potential OrbMol-v2, 4 runs (25 atoms): 775 to 1,402 s each on 16 vCPUs (AMD EPYC, Intel Xeon).", "ωB97X-D3(BJ) relaxation of a complex, in PySCF (25 atoms): 2,058 s on 8 vCPUs (AMD EPYC)."]}